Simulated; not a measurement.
{"interface": "coincidence interface of B20 CoSi(001) with TiN(001)", "series": ["Clean interfaces of B20 CoSi(001) with liners and caps", "Clean interfaces of conductors with TiN(001)"], "method": "Plane-wave PAW r²SCAN in our DFT code, at 0 K, with a smooth cutoff centred on 510 eV. The cell is a superlattice of 168 atoms and 77 Å², with no vacuum. The wire, CoSi, has its own lattice, and its partner is strained to fit. The atoms and the period were relaxed with 3×3 k-points in the plane and 0.25 eV of Gaussian smearing. The works are from single points with 5×5 k-points and 0.2 eV, extrapolated to no smearing, each with a search for lower electronic states, magnetic ones included. The superlattice's k-points are staggered along z on purpose, for which our DFT code can warn of an asymmetric mesh. A parted cell has 13 Å of vacuum and a dipole correction, and was shaken and relaxed, with the atoms at the superlattice's second interface held. No reconstruction of a bare face was searched for. r²SCAN+rVV10, PBEsol and RPBE are single points on those structures, scaled to their own volumes of CoSi.", "search": "The learned potentials PET-MAD-XS and PET-MAD proposed forms of a slab, in three independent searches. They made 96 relaxations and 160 short anneals, over translations of one crystal and over the number of CoSi formula units at the interface. DFT's low forms then had 4 anneals of 20 ps on another learned potential. The orientation and the partner's termination were chosen, and not searched. The interface was kept sharp, so mixing and reaction weren't tried. The wire's termination was chosen too, and it kept its formula, though a real interface may be richer in one of its elements. r²SCAN relaxed 11 of the forms. The lowest (on the finer mesh, where several were close), or a more symmetric one within 0.03 eV of it, was closed into the superlattice, whose second interface is as cut. That was relaxed again when shaken. Nothing there was over 0.05 eV lower.", "known_errors": "On the same structures of nine interfaces with small repeats and no magnetic metal, two of them with compound wires, VASP's r²SCAN (with rVV10 for one), on other k-points, gave works of separation within 0.05 J/m², and within 1.4%, of our DFT code's. In 12 interfaces with elemental wires that were drawn at random, and in five on SiO2, further anneals of twice the length, from another seed, found no form over 0.05 eV lower. No conductor's thickness was tested. A real liner is often amorphous, off its formula, oxidised or mixed with the wire, and a small cell has no widely spaced misfit dislocations.", "lab_check": "This sort missed its lab check, of works of adhesion. Differences between pairs were off by 1.35 J/m², or 143% of their measured size. Ours was the weakest of the one to three interfaces that we calculated for a pair. Those are at 0 K, and their bare faces can be far more reactive than real ones, while most measurements were made hot.", "doubts": ["Some of these results are doubtful; see the notes after them."], "works": {"about": "The work of adhesion parts the two materials, and leaves a perfect face of CoSi. It's also the work of separation. The last work parts the wire itself, and leaves its 16 nearest atoms in the cell on the partner, in the nearest minimum.", "work_of_adhesion_J_m2": {"r²SCAN": 1.19, "r²SCAN+rVV10": 1.75, "PBEsol": 1.35, "RPBE": 0.73}, "work_of_parting_within_the_wire_J_m2": {"r²SCAN": 2.92, "r²SCAN+rVV10": 3.48, "PBEsol": 3.21, "RPBE": 2.45}, "weaker_cut_by_the_works_of_separation_and_of_parting": {"between the materials": ["r²SCAN", "r²SCAN+rVV10", "PBEsol", "RPBE"]}}, "r²SCAN": {"surface_cells_of_wire_and_partner": [4, 9], "angle_between_their_shortest_lattice_vectors_deg": 0.0, "wire_strain_percent": 0, "partner_principal_strains_percent": [-2.4, -2.4], "wire_thickness_A": 13.8, "partner_thickness_A": 9.1, "wire_atoms_in_a_full_layer": 16, "wire_atoms_added_at_the_interface": 0, "wires_outer_layers": [{"atoms": 16, "spacing_from_the_partners_first_layer_A": 2.68}], "pairs_across_the_interface": {"Co-N": {"shortest_A": 2.12, "within_2.36_A": {"pairs_per_nm2": 2.6, "mean_A": 2.17}}, "Co-Ti": {"shortest_A": 2.52, "within_3.43_A": {"pairs_per_nm2": 20.8, "mean_A": 2.92}}, "Si-N": {"shortest_A": 2.31}, "Si-Ti": {"shortest_A": 2.54, "within_3.25_A": {"pairs_per_nm2": 14.3, "mean_A": 2.78}}}, "layers": {"the wire's first layer": {"Co": {"atoms": 8, "bader_charge_e": -0.51, "hirshfeld_moment_muB": 0.09, "mean_size_of_those_moments_muB": 0.33, "range_of_heights_A": 1.14}, "Si": {"atoms": 8, "bader_charge_e": 0.26, "hirshfeld_moment_muB": 0.0, "range_of_heights_A": 0.84}}, "the partner's first layer": {"N": {"atoms": 9, "bader_charge_e": -1.69, "hirshfeld_moment_muB": 0.0, "range_of_heights_A": 0.3}, "Ti": {"atoms": 9, "bader_charge_e": 1.81, "hirshfeld_moment_muB": 0.01, "range_of_heights_A": 0.54}}, "the wire's middle": {"Co": {"atoms": 16, "bader_charge_e": -0.52, "hirshfeld_moment_muB": -0.01}, "Si": {"atoms": 16, "bader_charge_e": 0.53, "hirshfeld_moment_muB": 0.0}}, "the partner's middle": {"N": {"atoms": 18, "bader_charge_e": -1.79, "hirshfeld_moment_muB": 0.0}, "Ti": {"atoms": 18, "bader_charge_e": 1.86, "hirshfeld_moment_muB": 0.0}}}, "work_functions_of_the_bare_faces_eV": {"wire": 4.63, "partner, as strained": 2.74}, "sum_of_the_sizes_of_the_atoms_moments_muB": {"joined": 10.5, "parted between the materials": 16.0, "parted within the wire": 15.9}, "with_more_or_fewer_of_the_wires_atoms": {"about": "These are on the relaxations' mesh, with atoms taken from or given to bulk CoSi. The search's slabs have only about 8 Å of the wire, with a free face, and could slide and rebuild.", "lowest_slab_found_by_atoms_added_eV": {"-4": 2.08, "-2": 1.1, "0": 0.0, "+2": 1.14, "+4": 2.14, "+12": 2.01}}}, "structure": {"about": "The superlattice's repeat, relaxed in r²SCAN, in Å. The interface is at z = 11.47, with the wire below it, and x is the wire's [100].", "cell": [[8.764, 0.0, 0.0], [0.0, 8.764, 0.0], [0.374, -0.217, 22.942]], "atoms": ["Co 8.152 7.353 0.676", "Co 3.750 7.350 0.677", "Si 4.605 5.249 0.710", "Si 0.230 5.249 0.723", "Co 3.729 3.010 0.735", "Si 4.624 0.838 0.779", "Co 8.138 3.029 0.781", "Si 0.272 0.838 0.783", "Si 1.618 7.406 1.527", "Si 1.601 3.040 1.543", "Si 5.999 7.418 1.552", "Si 5.978 3.049 1.576", "Co 2.478 5.187 1.593", "Co 6.863 5.197 1.616", "Co 2.489 0.793 1.621", "Co 6.880 0.796 1.629", "Co 4.664 6.103 2.881", "Co 0.287 6.108 2.889", "Co 4.672 1.717 2.904", "Co 0.291 1.717 2.908", "Si 3.800 8.237 2.937", "Si 8.188 8.237 2.940", "Si 3.794 3.871 2.942", "Si 8.184 3.878 2.958", "Si 2.431 6.057 3.744", "Si 2.433 1.671 3.753", "Si 6.807 6.059 3.756", "Si 6.813 1.670 3.765", "Co 1.562 8.286 3.799", "Co 5.944 8.289 3.805", "Co 1.560 3.918 3.806", "Co 5.936 3.920 3.811", "Co 8.127 2.993 5.083", "Co 3.755 2.995 5.083", "Co 8.130 7.375 5.088", "Co 3.757 7.377 5.089", "Si 0.234 0.840 5.130", "Si 0.241 5.242 5.133", "Si 4.624 0.848 5.138", "Si 4.623 5.242 5.138", "Si 1.610 3.035 5.928", "Si 5.990 3.046 5.946", "Si 1.613 7.422 5.949", "Si 5.991 7.427 5.963", "Co 2.481 0.796 5.981", "Co 2.479 5.198 5.983", "Co 6.860 5.205 6.002", "Co 6.858 0.789 6.008", "Co 0.291 1.706 7.256", "Co 4.691 1.720 7.276", "Co 0.283 6.107 7.284", "Co 4.692 6.112 7.293", "Si 8.180 3.871 7.299", "Si 3.798 3.884 7.319", "Si 3.812 8.259 7.358", "Si 8.181 8.233 7.365", "Si 2.432 1.643 8.106", "Co 1.554 3.905 8.111", "Si 2.434 6.059 8.143", "Si 6.817 1.648 8.148", "Co 5.942 3.958 8.151", "Co 1.556 8.272 8.168", "Si 6.831 6.064 8.198", "Co 5.963 8.299 8.233", "Co 8.130 2.976 9.384", "Co 3.716 2.960 9.410", "Co 3.775 7.363 9.458", "Si 0.244 5.186 9.551", "Co 8.183 7.352 9.565", "Si 0.240 0.835 9.594", "Si 4.632 5.229 9.695", "Si 4.630 0.809 9.713", "Si 5.874 2.965 10.128", "Si 1.528 2.948 10.175", "Co 2.430 5.152 10.273", "Co 2.430 0.759 10.283", "Si 6.032 7.370 10.361", "Si 1.648 7.355 10.387", "Co 6.890 5.038 10.468", "Co 6.880 0.923 10.523", "Ti 8.840 5.887 12.165", "Ti 8.836 0.012 12.256", "Ti 2.962 2.941 12.272", "N 7.349 1.442 12.521", "N 7.362 4.464 12.560", "Ti 2.984 5.857 12.631", "Ti 2.986 0.046 12.650", "Ti 8.822 2.967 12.658", "Ti 5.894 5.919 12.662", "Ti 5.880 -0.026 12.673", "N 1.505 7.322 12.696", "Ti 5.884 2.949 12.702", "N 4.425 1.501 12.748", "N 4.419 4.405 12.764", "N 1.478 1.498 12.776", "N 4.383 7.330 12.777", "N 1.468 4.437 12.777", "N 7.446 7.318 12.826", "Ti 7.377 1.464 14.750", "N 8.802 2.953 14.777", "Ti 1.496 4.406 14.779", "Ti 1.500 1.501 14.780", "N 5.902 2.952 14.784", "N 5.904 0.031 14.791", "N 2.958 0.033 14.793", "N 2.957 5.873 14.802", "Ti 4.409 1.509 14.803", "Ti 7.392 7.328 14.808", "Ti 7.372 4.442 14.818", "N 5.900 5.871 14.819", "N 8.821 0.033 14.820", "N 2.955 2.951 14.827", "Ti 4.407 4.398 14.837", "Ti 4.441 7.336 14.846", "Ti 1.483 7.333 14.853", "N 8.819 5.868 14.908", "N 7.360 1.494 16.889", "Ti 5.907 2.924 16.953", "Ti 2.948 5.862 16.963", "Ti 2.979 0.045 16.966", "Ti 5.918 0.065 16.975", "Ti 8.788 2.944 16.976", "N 4.434 7.338 16.980", "Ti 5.901 5.875 16.980", "N 4.435 4.407 16.981", "N 4.436 1.497 16.988", "N 1.499 1.490 16.997", "N 7.353 4.417 17.010", "Ti 2.978 2.952 17.011", "N 1.499 7.344 17.027", "Ti 8.780 0.039 17.029", "N 1.499 4.410 17.043", "N 7.356 7.331 17.048", "Ti 8.814 5.874 17.066", "N 5.936 2.935 19.006", "N 5.925 0.057 19.010", "N 8.790 2.940 19.036", "N 2.962 5.871 19.044", "Ti 4.413 7.338 19.049", "Ti 4.426 4.424 19.058", "N 2.968 0.060 19.062", "N 8.785 0.053 19.064", "N 2.959 2.928 19.065", "Ti 1.547 7.343 19.135", "Ti 1.506 1.495 19.152", "N 8.827 5.878 19.200", "Ti 1.539 4.403 19.208", "Ti 7.340 4.397 19.209", "Ti 7.326 7.345 19.234", "N 5.850 5.879 19.279", "Ti 4.462 1.491 19.299", "Ti 7.349 1.504 19.689", "Co 0.425 5.918 21.166", "Co 5.097 5.923 21.295", "Si 8.553 8.206 21.546", "Si 4.182 8.142 21.558", "Si 8.507 3.620 21.563", "Si 4.158 3.701 21.565", "Co 5.052 1.561 21.612", "Co 0.649 1.554 21.657", "Si 2.768 5.881 22.097", "Si 2.824 1.479 22.137", "Si 7.161 5.866 22.259", "Si 7.205 1.490 22.332", "Co 1.906 3.776 22.336", "Co 1.953 8.060 22.337", "Co 6.362 8.090 22.392", "Co 6.333 3.729 22.407"]}, "notes_on_the_results": {"doubts": ["The superlattice has an electronic state 0.11 eV below the one in which it was relaxed. The works take that state, with no new relaxation.", "For the superlattice our DFT code warned of lost_moment (in PBEsol and RPBE).", "For the parted cell our DFT code warned of lost_moment (in PBEsol and RPBE) and unconfirmed_state (in RPBE).", "For the cell that is parted in the wire our DFT code warned of lost_moment (in PBEsol and RPBE) and unconfirmed_state (in RPBE)."]}, "run_times": ["search for the interface's forms with the learned potentials PET-MAD-XS and PET-MAD, 3 runs (136 atoms): 841 to 1,341 s each on 16 vCPUs (AMD EPYC).", "r²SCAN relaxation of a bulk crystal, in our DFT code, 2 runs (8 atoms): 14 to 19 s each on 8 vCPUs (AMD EPYC).", "r²SCAN relaxation, in our DFT code, 7 runs (132 to 138 atoms): 149 to 278 s each on 16 vCPUs (AMD EPYC).", "r²SCAN relaxation, in our DFT code, 13 runs (136 to 168 atoms): 10 to 47 s each on one H200.", "anneals by molecular dynamics, and relaxations with a learned potential, and not DFT (136 atoms): 391 s on one shared H100.", "r²SCAN single point, in our DFT code, 9 runs (136 to 168 atoms): 14 to 771 s each on one H200.", "search for the second interface's translation with the learned potential PET-MAD (168 atoms): 181 s on 8 vCPUs (AMD EPYC).", "r²SCAN+rVV10 relaxation of a bulk crystal, in our DFT code (8 atoms): 23 s on 8 vCPUs (AMD EPYC).", "r²SCAN+rVV10 single point, in our DFT code, 4 runs (168 atoms): 101 to 327 s each on one H200.", "PBEsol relaxation of a bulk crystal, in our DFT code (8 atoms): 20 s on 8 vCPUs (AMD EPYC).", "PBEsol single point, in our DFT code, 4 runs (168 atoms): 30 to 54 s each on one H200.", "RPBE relaxation of a bulk crystal, in our DFT code (8 atoms): 22 s on 8 vCPUs (AMD EPYC).", "RPBE single point, in our DFT code, 4 runs (168 atoms): 38 to 99 s each on one H200."]}